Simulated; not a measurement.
{"material": "R-3m PdCoO₂(0001) on Pnma GdGaO₃(001)", "family": "metals on semiconductors and insulators", "design": {"substrate": "GdGaO3", "film": "PdCoO2", "fit": 1}, "method": "One abrupt interface between two stoichiometric slabs in vacuum, at 0 K, with the film strained to the substrate. Indices are on the axes of each space group's standard setting. Each crystal was relaxed beforehand in r²SCAN+rVV10 in VASP. The learned potential PET-MAD ranked its faces and endings, and with D3 chose the arrangement, and but for magnetic metals and some other magnets set the film's thinning and inner displacements and each slab's far face, which DFT holds as they are. r²SCAN+rVV10 in our DFT code (PAW, 480 eV, dipole correction) relaxed up to 6 Å on each side of the interface, and the same atoms of each slab alone, for up to three pairs of endings. The values are those of the pair with the highest work of separation less the cost of its two cuts, which is the potential's less what the bare slabs gain in DFT. Band edges are those of the unstrained bulk crystals in HSE06, plus any spin–orbit shift from r²SCAN in VASP, lined up by the atoms' potentials in each slab's middle, and followed to the interface along any field there.", "check_against_measurements": {"summary": "The barriers were compared with published measurements on 249 pairs, whatever face was measured and with a pair's two barriers related by its measured gap, and were 0.45 eV off for electrons and 0.53 for holes (root mean square), with the largest misses on wide gaps. Their differences between two substrates under one metal beat predicting none, though for electrons only narrowly without the gaps of over 5 eV, but those between two metals on one substrate didn't: they were 0.44 eV off against 0.38, though 70% of those measured at 0.2 eV or more had the right sign. The works were compared with those of 62 pairs, mostly from liquid drops on ceramics or glass and then raised by 28% (the median by which the solid metals' calculated surface energies exceed their liquids' measured surface tensions), and were 0.76 J/m² too high on average, most of all on nitrides, SiC and diamond, and their differences were worse than predicting none (1.04 against 0.54 J/m²). The dipole is unchecked. Where two metals' barriers were calculated to differ by 0.65 eV or more, the measured difference was typically a third of that, so a ranking of metals is the calculation's, and may not hold in real contacts. The 25 electron barriers that were calculated at 0.6 eV or less, with 1.5 eV or more for holes, were 0.5 eV too low on average. About a fifth of the library was added after this comparison: most of its magnets, ordered alloys and semimetals, every crystal of over 24 atoms, and those with Pr, Nd or a noble gas. Eleven electron barriers with those metals, seven of them Cr's, were then 0.77 eV off, or 0.43 without Cr on BN, which was 2.2 eV too low. Three more were stopped unfinished.", "properties": {"electron barrier": {"bar": "missed, with an error in a change of substrate of 0.63 eV, against a bar of 0.40 and 1.31 for predicting no change", "least_change_taken_as_resolved": "0.65 eV"}, "hole barrier": {"bar": "missed, with an error in a change of substrate of 0.80 eV, against a bar of 0.40 and 1.71 for predicting no change", "least_change_taken_as_resolved": "0.8 eV"}}, "failed": {"a barrier's change between two metals on one substrate": "an error of 0.44 eV, against a bar of 0.40 and 0.38 for predicting no change", "work of separation": "an error in a change of 1.04 J/m², against a bar of 0.45 and 0.54 for predicting no change"}}, "known_limit": "Against measurements of liquid metals on crystals with a gap, this method's works of separation did worse than predicting no change. They are those of ideal, clean faces, and can be many times the measured ones, above all on diamond, SiC and nitrides. Where our DFT code holds a lanthanide's 4f shell in the core, it uses pslibrary's PAW files with an added f projector. That projector was set by agreement with VASP, so a repeat in VASP isn't wholly independent.", "warnings": ["The 4f electrons of Gd are held in the core, as for a trivalent atom, by pslibrary's PAW files with an added f projector that was set by agreement with VASP.", "Nothing tests how far the two crystals would react in time, or whether this interface could be grown. Other faces, endings or oxygen contents can give very different values."], "substrate": {"formula": "GdGaO3", "space_group": "Pnma", "lattice_lengths_A": [5.528, 7.578, 5.285], "face": "(001)", "cells_in_the_ending": 1, "outer_planes_before_relaxing": "O₂, O at 0.5 Å, Gd₂Ga₂ at 1.0 Å, O at 1.6 Å", "on_the_relaxed_bare_face": "each element's outermost atom lies at a depth of 0.0 Å for O, 0.8 Å for Gd and 0.9 Å for Ga", "hse06_gap_eV": 5.82, "r2scan_rvv10_gap_without_spin_orbit_coupling_eV": 4.77, "spin_orbit_coupling_included": true, "bare_ionisation_energy_eV": 7.56, "bare_electron_affinity_eV": 1.74}, "film": {"formula": "PdCoO2", "space_group": "R-3m", "lattice_lengths_A": [2.817, 2.817, 17.74], "face": "(0001)", "cells_in_the_ending": 1, "outer_planes_before_relaxing": "Pd, O at 2.0 Å, Co at 3.0 Å", "on_the_relaxed_bare_face": "each element's outermost atom lies at a depth of 0.0 Å for Pd, 2.0 Å for O and 3.0 Å for Co", "note": "The lattice lengths are the unstrained crystal's, and the bare levels the strained film's.", "bare_work_function_eV": 4.45}, "fit": "12 cells of PdCoO₂(0001) on 2 of GdGaO₃(001), with [1-210] along [100], in 83.8 Å² and 236 atoms; the film is strained by +3.5% and −1.9% in the plane and −0.1% along its normal", "values": {"electron_barrier_eV": 3.0, "hole_barrier_eV": 2.82, "work_of_separation_J_per_m2": 2.66, "shortest_distance_across_A": 1.98, "interface_dipole_eV": -0.29}, "standard_errors": {}, "definitions": {"electron_barrier_eV": "The substrate's conduction edge less the Fermi level.", "hole_barrier_eV": "The Fermi level less the substrate's valence edge.", "work_of_separation_J_per_m2": "The energy to part the interface into two relaxed slabs, with the film still strained.", "shortest_distance_across_A": "The shortest distance between an atom of the substrate and one of the film.", "interface_dipole_eV": "How far joining raises the film's levels against the substrate's, from where a common vacuum level puts them."}, "search": ["the learned potential PET-MAD, with D3's dispersion, relaxed 32 placings of 2 pairs of endings, and has a work of separation of 2.56 J/m² for this one", "GdGaO₃ ends, before relaxing and in one cell of its face, in O₂, O at 0.5 Å, Gd₂Ga₂ at 1.0 Å, O at 1.6 Å", "PdCoO₂ ends, before relaxing and in one cell of its face, in Pd, O at 2.0 Å, Co at 3.0 Å", "the potential has no spin, and was given Y in place of Gd"], "other_endings": [], "bonding": "shortest distance across 1.98 Å (Pd–O, the film's atom first); contacts within 1.17 times their covalent radii and 0.7 Å of both atoms' shortest: Pd–O 7.2 per nm² at 1.98–2.10 Å, Pd–Ga 4.8 per nm² at 2.55–2.72 Å, Pd–Gd 4.8 per nm² at 2.84–3.04 Å", "structure": {"cell_A": [[5.528, 0.0, 0.0], [0.0, 15.157, 0.0], [0.0, 0.0, 43.2]], "symbols": "O O O Gd Ga Ga Gd O O O O O O Gd Ga Ga Gd O O O O O O Gd Ga Ga Gd O O O O O O Gd Ga Ga Gd O O O O O O Gd Ga Ga Gd O O O O O O Gd Ga Ga Gd O O O O O O Gd Ga Ga Gd O O O O O O Gd Ga Ga Gd O O O O O O Gd Ga Ga Gd O O O O O O Gd Ga Ga Gd O O O O O O Gd Ga Ga Gd O O O O O O Gd Ga Ga Gd O O O O O O Gd Ga Ga Gd O O O O O O Gd Ga Ga Gd O O O O Co O Pd O Co O Pd O Co O Pd O Co O Pd O Co O Pd O Co O Pd O Co O Pd O Co O Pd O Co O Pd O Co O Pd O Co O Pd O Co O Pd O Co O Pd O Co O Pd O Co O Pd O Co O Pd O Co O Pd O Co O Pd O Co O Pd O Co O Pd O Co O Pd O Co O Pd O Co O Pd O Co O Pd", "substrate_atoms": 140, "positions_from_the_learned_potential_A": [[1.83, 3.61, 7.12], [1.83, 0.18, 7.12], [0.12, 5.68, 7.54], [2.92, 1.9, 7.89], [0.16, 15.13, 8.03], [0.17, 3.82, 8.02], [2.43, 5.69, 7.93], [5.22, 1.9, 8.21], [3.9, 4.18, 8.97], [3.9, 7.19, 8.97], [1.07, 4.14, 9.68], [1.08, 7.22, 9.68], [2.54, 1.89, 10.04], [5.15, 5.68, 10.46], [2.78, 15.15, 10.58], [2.78, 3.8, 10.58], [0.34, 1.89, 10.69], [2.97, 5.68, 11.14], [4.41, 3.35, 11.64], [4.41, 0.44, 11.64], [1.66, 3.4, 12.17], [1.66, 0.39, 12.17], [0.17, 5.68, 12.69], [3.11, 1.89, 13.13], [0.0, 0.0, 13.22], [0.0, 3.79, 13.22], [2.42, 5.68, 13.31], [5.36, 1.89, 13.75], [3.87, 4.18, 14.27], [3.87, 7.19, 14.27], [1.11, 4.18, 14.82], [1.11, 7.19, 14.82], [2.6, 1.89, 15.34], [5.18, 5.68, 15.78], [2.76, 0.0, 15.86], [2.76, 3.79, 15.86], [0.35, 1.89, 15.95], [2.93, 5.68, 16.39], [4.42, 3.4, 16.91], [4.42, 0.39, 16.91], [1.66, 3.4, 17.46], [1.66, 0.39, 17.46], [0.17, 5.68, 17.98], [3.11, 1.89, 18.42], [0.0, 0.0, 18.51], [0.0, 3.79, 18.51], [2.42, 5.68, 18.59], [5.36, 1.89, 19.03], [3.85, 4.18, 19.53], [3.85, 7.18, 19.52], [1.1, 4.21, 20.09], [1.11, 7.17, 20.09], [2.55, 1.89, 20.6], [5.17, 5.69, 21.02], [2.74, 0.01, 21.13], [2.74, 3.78, 21.13], [0.32, 1.9, 21.25], [2.95, 5.68, 21.63], [4.4, 3.38, 22.14], [4.4, 0.41, 22.14], [1.55, 3.37, 22.73], [1.55, 0.42, 22.73], [0.2, 5.68, 23.19], [3.06, 1.89, 23.62], [5.44, 15.11, 23.82], [5.44, 3.83, 23.81], [2.4, 5.72, 23.77], [5.24, 1.9, 24.37], [3.59, 4.04, 24.48], [3.75, 7.32, 24.49], [1.83, 11.19, 7.12], [1.83, 7.75, 7.12], [0.12, 13.26, 7.54], [2.92, 9.48, 7.89], [0.16, 7.55, 8.03], [0.17, 11.4, 8.02], [2.43, 13.26, 7.93], [5.22, 9.47, 8.21], [3.9, 11.75, 8.97], [3.9, 14.77, 8.97], [1.07, 11.72, 9.68], [1.08, 14.8, 9.68], [2.54, 9.47, 10.04], [5.15, 13.26, 10.46], [2.78, 7.57, 10.58], [2.78, 11.38, 10.58], [0.34, 9.47, 10.69], [2.97, 13.26, 11.14], [4.41, 10.93, 11.64], [4.41, 8.02, 11.64], [1.66, 10.98, 12.17], [1.66, 7.97, 12.17], [0.17, 13.26, 12.69], [3.11, 9.47, 13.13], [0.0, 7.58, 13.22], [0.0, 11.37, 13.22], [2.42, 13.26, 13.31], [5.36, 9.47, 13.75], [3.87, 11.76, 14.27], [3.87, 14.76, 14.27], [1.11, 11.76, 14.82], [1.11, 14.76, 14.82], [2.6, 9.47, 15.34], [5.18, 13.26, 15.78], [2.76, 7.58, 15.86], [2.76, 11.37, 15.86], [0.35, 9.47, 15.95], [2.93, 13.26, 16.39], [4.42, 10.98, 16.91], [4.42, 7.97, 16.91], [1.66, 10.98, 17.46], [1.66, 7.97, 17.46], [0.17, 13.26, 17.98], [3.11, 9.47, 18.42], [0.0, 7.58, 18.51], [0.0, 11.37, 18.51], [2.42, 13.26, 18.59], [5.36, 9.47, 19.03], [3.85, 11.77, 19.52], [3.85, 14.76, 19.53], [1.11, 11.78, 20.09], [1.1, 14.74, 20.09], [2.58, 9.47, 20.59], [5.17, 13.26, 21.01], [2.78, 7.59, 21.12], [2.78, 11.36, 21.12], [0.37, 9.47, 21.24], [2.95, 13.26, 21.63], [4.46, 10.95, 22.11], [4.46, 7.99, 22.11], [1.65, 10.97, 22.72], [1.65, 7.98, 22.73], [0.2, 13.26, 23.19], [3.18, 9.47, 23.61], [0.02, 7.53, 23.83], [0.02, 11.41, 23.83], [2.4, 13.23, 23.76], [5.41, 9.47, 24.3], [3.75, 11.63, 24.49], [3.59, 14.9, 24.48], [0.2, 6.04, 36.08], [1.58, 6.89, 35.22], [2.97, 7.76, 34.25], [2.97, 7.74, 32.28], [2.94, 7.74, 30.29], [0.2, 6.07, 29.33], [1.57, 6.94, 28.4], [1.24, 7.04, 26.17], [1.58, 8.56, 36.08], [2.96, 9.42, 35.22], [4.35, 10.28, 34.25], [4.35, 10.27, 32.28], [4.34, 10.26, 30.29], [1.56, 8.59, 29.34], [2.94, 9.47, 28.45], [2.64, 9.47, 26.37], [2.97, 6.04, 36.08], [4.35, 6.89, 35.22], [0.2, 7.76, 34.25], [0.2, 7.74, 32.28], [0.18, 7.73, 30.28], [2.95, 6.08, 29.34], [4.32, 6.94, 28.39], [4.05, 7.04, 26.42], [4.35, 8.56, 36.08], [0.2, 9.42, 35.22], [1.58, 10.28, 34.25], [1.58, 10.27, 32.28], [1.56, 10.26, 30.29], [4.32, 8.6, 29.34], [0.16, 9.47, 28.36], [5.49, 9.47, 26.35], [0.2, 11.09, 36.08], [1.58, 11.94, 35.22], [2.97, 12.81, 34.25], [2.97, 12.8, 32.28], [2.97, 12.79, 30.29], [0.19, 11.13, 29.32], [1.57, 11.99, 28.4], [1.24, 11.9, 26.18], [1.58, 13.62, 36.08], [2.96, 14.47, 35.22], [4.35, 0.18, 34.25], [4.35, 0.17, 32.28], [4.37, 0.16, 30.28], [1.59, 13.65, 29.33], [2.98, 14.52, 28.39], [3.24, 14.64, 26.41], [2.97, 11.09, 36.08], [4.35, 11.94, 35.22], [0.2, 12.81, 34.25], [0.2, 12.8, 32.28], [0.21, 12.78, 30.28], [2.94, 11.13, 29.35], [4.32, 12.0, 28.39], [4.05, 11.9, 26.42], [4.35, 13.62, 36.08], [0.2, 14.47, 35.22], [1.58, 0.18, 34.25], [1.58, 0.17, 32.28], [1.61, 0.16, 30.29], [4.36, 13.66, 29.34], [0.23, 14.51, 28.4], [0.49, 14.55, 26.21], [0.2, 0.99, 36.08], [1.58, 1.84, 35.22], [2.97, 2.7, 34.25], [2.97, 2.69, 32.28], [3.0, 2.68, 30.28], [0.23, 1.01, 29.34], [1.62, 1.89, 28.43], [1.86, 1.89, 26.31], [1.58, 3.51, 36.08], [2.96, 4.37, 35.22], [4.35, 5.23, 34.25], [4.35, 5.22, 32.28], [4.35, 5.21, 30.28], [1.6, 3.55, 29.34], [2.99, 4.42, 28.39], [3.24, 4.3, 26.41], [2.97, 0.99, 36.08], [4.35, 1.84, 35.22], [0.2, 2.7, 34.25], [0.2, 2.69, 32.28], [0.22, 2.69, 30.29], [2.99, 1.03, 29.34], [4.4, 1.89, 28.37], [4.71, 1.89, 26.38], [4.35, 3.51, 36.08], [0.2, 4.37, 35.22], [1.58, 5.23, 34.25], [1.58, 5.22, 32.28], [1.58, 5.21, 30.29], [4.38, 3.56, 29.33], [0.23, 4.42, 28.41], [0.49, 4.39, 26.21]], "relaxed_positions_A": [[1.83, 3.61, 7.12], [1.83, 0.18, 7.12], [0.12, 5.68, 7.54], [2.92, 1.9, 7.89], [0.16, 15.13, 8.03], [0.17, 3.82, 8.02], [2.43, 5.69, 7.93], [5.22, 1.9, 8.21], [3.9, 4.18, 8.97], [3.9, 7.19, 8.97], [1.07, 4.14, 9.68], [1.08, 7.22, 9.68], [2.54, 1.89, 10.04], [5.15, 5.68, 10.46], [2.78, 15.15, 10.58], [2.78, 3.8, 10.58], [0.34, 1.89, 10.69], [2.97, 5.68, 11.14], [4.41, 3.35, 11.64], [4.41, 0.44, 11.64], [1.66, 3.4, 12.17], [1.66, 0.39, 12.17], [0.17, 5.68, 12.69], [3.11, 1.89, 13.13], [0.0, 0.0, 13.22], [0.0, 3.79, 13.22], [2.42, 5.68, 13.31], [5.36, 1.89, 13.75], [3.87, 4.18, 14.27], [3.87, 7.19, 14.27], [1.11, 4.18, 14.82], [1.11, 7.19, 14.82], [2.6, 1.89, 15.34], [5.18, 5.68, 15.78], [2.76, 0.0, 15.86], [2.76, 3.79, 15.86], [0.35, 1.89, 15.95], [2.93, 5.68, 16.39], [4.42, 3.4, 16.91], [4.42, 0.39, 16.91], [1.66, 3.4, 17.46], [1.66, 0.39, 17.46], [0.17, 5.68, 17.98], [3.11, 1.89, 18.42], [0.0, 0.0, 18.51], [0.0, 3.79, 18.51], [2.42, 5.68, 18.59], [5.36, 1.89, 19.03], [3.87, 4.17, 19.55], [3.87, 7.19, 19.55], [1.11, 4.18, 20.09], [1.11, 7.19, 20.09], [2.58, 1.89, 20.65], [5.18, 5.69, 21.04], [2.74, 0.01, 21.15], [2.74, 3.78, 21.15], [0.32, 1.89, 21.25], [2.93, 5.68, 21.63], [4.39, 3.38, 22.19], [4.39, 0.41, 22.19], [1.55, 3.39, 22.75], [1.55, 0.4, 22.75], [0.17, 5.68, 23.25], [3.07, 1.89, 23.66], [5.43, 15.11, 23.85], [5.44, 3.83, 23.86], [2.41, 5.71, 23.81], [5.31, 1.89, 24.45], [3.62, 4.02, 24.58], [3.76, 7.33, 24.58], [1.83, 11.19, 7.12], [1.83, 7.75, 7.12], [0.12, 13.26, 7.54], [2.92, 9.48, 7.89], [0.16, 7.55, 8.03], [0.17, 11.4, 8.02], [2.43, 13.26, 7.93], [5.22, 9.47, 8.21], [3.9, 11.75, 8.97], [3.9, 14.77, 8.97], [1.07, 11.72, 9.68], [1.08, 14.8, 9.68], [2.54, 9.47, 10.04], [5.15, 13.26, 10.46], [2.78, 7.57, 10.58], [2.78, 11.38, 10.58], [0.34, 9.47, 10.69], [2.97, 13.26, 11.14], [4.41, 10.93, 11.64], [4.41, 8.02, 11.64], [1.66, 10.98, 12.17], [1.66, 7.97, 12.17], [0.17, 13.26, 12.69], [3.11, 9.47, 13.13], [0.0, 7.58, 13.22], [0.0, 11.37, 13.22], [2.42, 13.26, 13.31], [5.36, 9.47, 13.75], [3.87, 11.76, 14.27], [3.87, 14.76, 14.27], [1.11, 11.76, 14.82], [1.11, 14.76, 14.82], [2.6, 9.47, 15.34], [5.18, 13.26, 15.78], [2.76, 7.58, 15.86], [2.76, 11.37, 15.86], [0.35, 9.47, 15.95], [2.93, 13.26, 16.39], [4.42, 10.98, 16.91], [4.42, 7.97, 16.91], [1.66, 10.98, 17.46], [1.66, 7.97, 17.46], [0.17, 13.26, 17.98], [3.11, 9.47, 18.42], [0.0, 7.58, 18.51], [0.0, 11.37, 18.51], [2.42, 13.26, 18.59], [5.36, 9.47, 19.03], [3.87, 11.75, 19.55], [3.87, 14.78, 19.55], [1.11, 11.76, 20.09], [1.11, 14.76, 20.09], [2.6, 9.47, 20.64], [5.18, 13.26, 21.04], [2.77, 7.59, 21.14], [2.77, 11.36, 21.14], [0.35, 9.47, 21.24], [2.93, 13.26, 21.63], [4.44, 10.97, 22.17], [4.44, 7.98, 22.16], [1.63, 10.99, 22.75], [1.63, 7.96, 22.75], [0.17, 13.26, 23.26], [3.15, 9.47, 23.66], [0.01, 7.54, 23.86], [0.01, 11.4, 23.87], [2.41, 13.23, 23.81], [5.43, 9.47, 24.36], [3.76, 11.61, 24.58], [3.61, 14.92, 24.57], [0.21, 6.05, 36.17], [1.59, 6.9, 35.32], [2.98, 7.77, 34.34], [2.98, 7.76, 32.37], [2.96, 7.75, 30.39], [0.22, 6.08, 29.43], [1.59, 6.94, 28.48], [1.23, 7.04, 26.25], [1.59, 8.58, 36.17], [2.98, 9.43, 35.32], [4.36, 10.3, 34.34], [4.36, 10.28, 32.37], [4.35, 10.27, 30.38], [1.57, 8.6, 29.43], [2.95, 9.47, 28.53], [2.68, 9.47, 26.46], [2.98, 6.05, 36.17], [4.36, 6.9, 35.32], [0.21, 7.77, 34.34], [0.21, 7.76, 32.37], [0.19, 7.74, 30.38], [2.97, 6.09, 29.44], [4.34, 6.94, 28.49], [4.06, 7.04, 26.52], [4.36, 8.58, 36.17], [0.21, 9.43, 35.32], [1.59, 10.3, 34.34], [1.59, 10.28, 32.37], [1.56, 10.27, 30.38], [4.34, 8.61, 29.43], [0.18, 9.47, 28.44], [5.52, 9.47, 26.41], [0.21, 11.1, 36.17], [1.59, 11.96, 35.32], [2.98, 12.82, 34.34], [2.98, 12.81, 32.37], [2.98, 12.8, 30.39], [0.2, 11.14, 29.42], [1.58, 12.0, 28.48], [1.22, 11.9, 26.24], [1.59, 13.63, 36.17], [2.98, 14.48, 35.32], [4.36, 0.19, 34.34], [4.36, 0.18, 32.37], [4.38, 0.17, 30.38], [1.59, 13.65, 29.43], [2.99, 14.52, 28.48], [3.26, 14.65, 26.51], [2.98, 11.1, 36.17], [4.36, 11.96, 35.32], [0.21, 12.82, 34.34], [0.21, 12.81, 32.37], [0.21, 12.79, 30.38], [2.95, 11.14, 29.45], [4.33, 12.01, 28.49], [4.05, 11.9, 26.52], [4.36, 13.63, 36.17], [0.21, 14.48, 35.32], [1.59, 0.19, 34.34], [1.59, 0.18, 32.37], [1.62, 0.17, 30.38], [4.37, 13.66, 29.44], [0.23, 14.51, 28.48], [0.51, 14.54, 26.26], [0.21, 1.0, 36.17], [1.59, 1.85, 35.32], [2.98, 2.72, 34.34], [2.98, 2.7, 32.37], [3.0, 2.69, 30.38], [0.24, 1.01, 29.42], [1.63, 1.89, 28.5], [1.78, 1.89, 26.42], [1.59, 3.52, 36.17], [2.98, 4.38, 35.32], [4.36, 5.24, 34.34], [4.36, 5.23, 32.37], [4.36, 5.21, 30.38], [1.61, 3.56, 29.43], [2.99, 4.43, 28.48], [3.26, 4.3, 26.51], [2.98, 1.0, 36.17], [4.36, 1.85, 35.32], [0.21, 2.72, 34.34], [0.21, 2.7, 32.37], [0.23, 2.69, 30.38], [3.0, 1.03, 29.43], [4.4, 1.89, 28.45], [4.69, 1.89, 26.46], [4.36, 3.52, 36.17], [0.21, 4.38, 35.32], [1.59, 5.24, 34.34], [1.59, 5.23, 32.37], [1.59, 5.22, 30.39], [4.38, 3.56, 29.43], [0.24, 4.43, 28.48], [0.51, 4.39, 26.27]], "largest_force_eV_per_A": 0.021}, "run_times": ["structure search with the learned potential PET-MAD and D3 (236 atoms): 470 s on 16 vCPUs (AMD EPYC).", "r²SCAN+rVV10 potentials and edges of a bulk crystal in our DFT code (20 atoms): 6 s on 16 vCPUs (AMD EPYC).", "HSE06 band edges of a bulk crystal in our DFT code (20 atoms): 21 s on 60 vCPUs (AMD EPYC).", "r²SCAN+rVV10 relaxation of a slab in our DFT code, 3 runs (140 to 236 atoms): 1,166 to 19,323 s each on 16 vCPUs (Intel Xeon).", "r²SCAN+rVV10 single point of a slab in our DFT code, 2 runs (140 to 236 atoms): 681 to 10,501 s each on 16 vCPUs (Intel Xeon).", "r²SCAN+rVV10 relaxation of a slab in our DFT code (96 atoms): 249 s on 16 vCPUs (Intel Xeon).", "r²SCAN+rVV10 single point of a slab in our DFT code (96 atoms): 215 s on 16 vCPUs (Intel Xeon)."]}